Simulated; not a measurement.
{"series": "Adsorption of the compounds MCl4 on AlN(10-10), with one NH₂ on each top Al and one H on each top N", "what_changes": "the central atom M", "about": "These values are gathered from the members' own records, and the series may have further members that aren't given here. A pair of members is compared in the methods that have both. The methods disagree on it if two put it in opposite orders, each by more than any stated margin, and it's otherwise too close to tell if one is within that margin. Signs are counted likewise. A percentage is null where the mean size is within the margin. Agreement between methods doesn't show that they're right.", "quantities": [{"quantity": "adsorption energy, in eV", "methods_and_checks": ["Plane-wave PAW DFT, with one adsorbate in a periodic slab's cell. A learned potential proposed the poses, r²SCAN+rVV10 relaxed the best, and the other functionals took its lowest structure, which they relaxed again on metals and left as it was elsewhere, so another form may be lower in them. Each value is for the lowest structure found in which the adsorbate stays whole, counted from the clean slab and the free adsorbate, and is negative for binding. A member that reacted in every start, or in effect in its lowest structure, is missing. Reactions weren't searched for and no barrier was calculated, so a member with no remark on a lower product may be only metastable too. Members can also differ in their cell, as each one's coverage shows, and unlike surfaces in their slab's thickness and in how fully they're ended."], "members": [{"member": "SiCl4", "note": "1.1 per nm²; Si bonded to the surface's N at 1.96 Å, hydrogen-bonded; its class is unchecked against measurements", "r²SCAN+rVV10": -1.01, "rev-vdW-DF2": -0.85, "RPBE-D3": -0.91, "HSE06-D3": -1.24, "ωB97M-V": -1.08}, {"member": "TiCl4", "note": "1.1 per nm²; Ti bonded to the surface's N at 2.23 Å, hydrogen-bonded; its class is unchecked against measurements", "r²SCAN+rVV10": -1.71, "rev-vdW-DF2": -1.39, "RPBE-D3": -1.62, "HSE06-D3": -1.95, "ωB97M-V": -1.8}, {"member": "ZrCl4", "note": "1.1 per nm²; Zr bonded to the surface's N at 2.36 Å, hydrogen-bonded; its class is unchecked against measurements", "r²SCAN+rVV10": -2.15, "rev-vdW-DF2": -1.81, "RPBE-D3": -1.94, "HSE06-D3": -2.39, "ωB97M-V": -2.32}, {"member": "HfCl4", "note": "1.1 per nm²; Hf bonded to the surface's N at 2.33 Å, hydrogen-bonded; its class is unchecked against measurements", "r²SCAN+rVV10": -2.24, "rev-vdW-DF2": -1.87, "RPBE-D3": -1.98, "HSE06-D3": -2.46, "ωB97M-V": -2.4}], "agreement": {"margin": 0.05, "all methods": {"on_each_member's_sign": {"agree": 4, "disagree": 0}, "on_each_pair's_order": {"agree": 5, "disagree": 0, "too_close_to_tell": 1}}, "rev-vdW-DF2 against r²SCAN+rVV10": {"on_each_member's_sign": {"agree": 4, "disagree": 0}, "on_each_pair's_order": {"agree": 6, "disagree": 0}, "mean_difference": 0.297, "mean_absolute_difference_as_percent_of_the_mean_size": 16.7, "mean_absolute_difference_in_changes_between_members_as_percent_of_their_mean_size": 15.7}, "RPBE-D3 against r²SCAN+rVV10": {"on_each_member's_sign": {"agree": 4, "disagree": 0}, "on_each_pair's_order": {"agree": 5, "disagree": 0, "too_close_to_tell": 1}, "mean_difference": 0.165, "mean_absolute_difference_as_percent_of_the_mean_size": 9.3, "mean_absolute_difference_in_changes_between_members_as_percent_of_their_mean_size": 15.0}, "HSE06-D3 against r²SCAN+rVV10": {"on_each_member's_sign": {"agree": 4, "disagree": 0}, "on_each_pair's_order": {"agree": 6, "disagree": 0}, "mean_difference": -0.232, "mean_absolute_difference_as_percent_of_the_mean_size": 13.1, "mean_absolute_difference_in_changes_between_members_as_percent_of_their_mean_size": 1.7}, "ωB97M-V against r²SCAN+rVV10": {"on_each_member's_sign": {"agree": 4, "disagree": 0}, "on_each_pair's_order": {"agree": 6, "disagree": 0}, "mean_difference": -0.122, "mean_absolute_difference_as_percent_of_the_mean_size": 6.9, "mean_absolute_difference_in_changes_between_members_as_percent_of_their_mean_size": 9.0}}}]}